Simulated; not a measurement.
{"series": "Diffusion of Zn in place of Si, with one Si vacancy, along grain boundaries of CoSi2 (fluorite)", "what_changes": "the boundary", "about": "These values are gathered from the members' own records, and the series may have further members that aren't given here. A pair of members is compared in the methods that have both. The methods disagree on it if two put it in opposite orders, each by more than any stated margin, and it's otherwise too close to tell if one is within that margin. Signs are counted likewise. A percentage is null where the mean size is within the margin. Agreement between methods doesn't show that they're right.", "quantities": [{"quantity": "migration barrier in the easiest direction, in eV", "methods_and_checks": ["r²SCAN forms and saddles in the DFT code, from a learned potential's search, with the other methods as single points on those structures, scaled to their own lattices. They're at 0 K, with one defect in a small periodic cell. Each migration barrier counts from the lowest state in its own cell, so a boundary that binds the mover can have a higher one than the crystal and still carry more. A migration barrier leaves out the cost of forming the defect. Antisites weren't sought beside a guest, while one of the host's own defects stands for any small group that was found with that atom less or more. Too few measurements could be compared to pass or fail our migration barriers in conducting compounds. The mean error of r²SCAN was 1.56 eV for 3 loosely measured activation energies of guests in films of TiN (205% of their size, with all of ours too high). Such measurements disagree widely, and a film may have open gaps between its grains. "], "members": [{"member": "Σ11 (113)[1-10] symmetric tilt boundary", "note": "At the boundary a lone Si vacancy's lowest form has antisites in r²SCAN. Those weren't sought systematically beside the guest, so the pair may be only metastable, and its values don't compare with that vacancy's.", "r²SCAN": 2.47, "PBEsol": 2.3, "RPBE": 2.07}, {"member": "Σ5 (310)[001] symmetric tilt boundary", "note": "At the boundary a lone Si vacancy's lowest form has antisites in r²SCAN. Those weren't sought systematically beside the guest, so the pair may be only metastable, and its values don't compare with that vacancy's.", "r²SCAN": 2.06, "PBEsol": 1.98, "RPBE": 1.79}], "agreement": {"margin": 0.05, "all methods": {"on_each_member's_sign": {"agree": 2, "disagree": 0}, "on_each_pair's_order": {"agree": 1, "disagree": 0}}, "PBEsol against r²SCAN": {"on_each_member's_sign": {"agree": 2, "disagree": 0}, "on_each_pair's_order": {"agree": 1, "disagree": 0}, "mean_difference": -0.125, "mean_absolute_difference_as_percent_of_the_mean_size": 5.5, "mean_absolute_difference_in_changes_between_members_as_percent_of_their_mean_size": 22.0}, "RPBE against r²SCAN": {"on_each_member's_sign": {"agree": 2, "disagree": 0}, "on_each_pair's_order": {"agree": 1, "disagree": 0}, "mean_difference": -0.335, "mean_absolute_difference_as_percent_of_the_mean_size": 14.8, "mean_absolute_difference_in_changes_between_members_as_percent_of_their_mean_size": 31.7}}}, {"quantity": "segregation energy of the lowest state, in eV (negative where it's bound)", "methods_and_checks": ["r²SCAN forms and saddles in the DFT code, from a learned potential's search, with the other methods as single points on those structures, scaled to their own lattices. They're at 0 K, with one defect in a small periodic cell. Each migration barrier counts from the lowest state in its own cell, so a boundary that binds the mover can have a higher one than the crystal and still carry more. A migration barrier leaves out the cost of forming the defect. Antisites weren't sought beside a guest, while one of the host's own defects stands for any small group that was found with that atom less or more. Too few measurements could be compared to pass or fail our migration barriers in conducting compounds. The mean error of r²SCAN was 1.56 eV for 3 loosely measured activation energies of guests in films of TiN (205% of their size, with all of ours too high). Such measurements disagree widely, and a film may have open gaps between its grains. "], "members": [{"member": "Σ11 (113)[1-10] symmetric tilt boundary", "note": "For Zn in place of Si, with one Si vacancy, in the perfect crystal: the final single point at its highest point in any direction is magnetic, which lowers it by 0.06 eV in r²SCAN, and it wasn't relaxed in that state. At the boundary a lone Si vacancy's lowest form has antisites in r²SCAN. Those weren't sought systematically beside the guest, so the pair may be only metastable, and its values don't compare with that vacancy's.", "r²SCAN": -2.79, "PBEsol": -2.73, "RPBE": -2.37}, {"member": "Σ5 (310)[001] symmetric tilt boundary", "note": "For Zn in place of Si, with one Si vacancy, in the perfect crystal: the final single point at its highest point in any direction is magnetic, which lowers it by 0.06 eV in r²SCAN, and it wasn't relaxed in that state. At the boundary a lone Si vacancy's lowest form has antisites in r²SCAN. Those weren't sought systematically beside the guest, so the pair may be only metastable, and its values don't compare with that vacancy's.", "r²SCAN": -2.41, "PBEsol": -2.29, "RPBE": -2.0}], "agreement": {"margin": 0.05, "all methods": {"on_each_member's_sign": {"agree": 2, "disagree": 0}, "on_each_pair's_order": {"agree": 1, "disagree": 0}}, "PBEsol against r²SCAN": {"on_each_member's_sign": {"agree": 2, "disagree": 0}, "on_each_pair's_order": {"agree": 1, "disagree": 0}, "mean_difference": 0.09, "mean_absolute_difference_as_percent_of_the_mean_size": 3.5, "mean_absolute_difference_in_changes_between_members_as_percent_of_their_mean_size": 15.8}, "RPBE against r²SCAN": {"on_each_member's_sign": {"agree": 2, "disagree": 0}, "on_each_pair's_order": {"agree": 1, "disagree": 0}, "mean_difference": 0.415, "mean_absolute_difference_as_percent_of_the_mean_size": 16.0, "mean_absolute_difference_in_changes_between_members_as_percent_of_their_mean_size": 2.6}}}, {"quantity": "migration barrier in the easiest direction less the perfect crystal's, in eV", "methods_and_checks": ["r²SCAN forms and saddles in the DFT code, from a learned potential's search, with the other methods as single points on those structures, scaled to their own lattices. They're at 0 K, with one defect in a small periodic cell. Each migration barrier counts from the lowest state in its own cell, so a boundary that binds the mover can have a higher one than the crystal and still carry more. A migration barrier leaves out the cost of forming the defect. Antisites weren't sought beside a guest, while one of the host's own defects stands for any small group that was found with that atom less or more. Too few measurements could be compared to pass or fail our migration barriers in conducting compounds. The mean error of r²SCAN was 1.56 eV for 3 loosely measured activation energies of guests in films of TiN (205% of their size, with all of ours too high). Such measurements disagree widely, and a film may have open gaps between its grains. "], "members": [{"member": "Σ11 (113)[1-10] symmetric tilt boundary", "note": "For Zn in place of Si, with one Si vacancy, in the perfect crystal: the final single point at its highest point in any direction is magnetic, which lowers it by 0.06 eV in r²SCAN, and it wasn't relaxed in that state. At the boundary a lone Si vacancy's lowest form has antisites in r²SCAN. Those weren't sought systematically beside the guest, so the pair may be only metastable, and its values don't compare with that vacancy's.", "r²SCAN": 1.04, "PBEsol": 0.89, "RPBE": 0.8}, {"member": "Σ5 (310)[001] symmetric tilt boundary", "note": "For Zn in place of Si, with one Si vacancy, in the perfect crystal: the final single point at its highest point in any direction is magnetic, which lowers it by 0.06 eV in r²SCAN, and it wasn't relaxed in that state. At the boundary a lone Si vacancy's lowest form has antisites in r²SCAN. Those weren't sought systematically beside the guest, so the pair may be only metastable, and its values don't compare with that vacancy's.", "r²SCAN": 0.63, "PBEsol": 0.58, "RPBE": 0.52}], "agreement": {"margin": 0.05, "all methods": {"on_each_member's_sign": {"agree": 2, "disagree": 0}, "on_each_pair's_order": {"agree": 1, "disagree": 0}}, "PBEsol against r²SCAN": {"on_each_member's_sign": {"agree": 2, "disagree": 0}, "on_each_pair's_order": {"agree": 1, "disagree": 0}, "mean_difference": -0.1, "mean_absolute_difference_as_percent_of_the_mean_size": 12.0, "mean_absolute_difference_in_changes_between_members_as_percent_of_their_mean_size": 24.4}, "RPBE against r²SCAN": {"on_each_member's_sign": {"agree": 2, "disagree": 0}, "on_each_pair's_order": {"agree": 1, "disagree": 0}, "mean_difference": -0.175, "mean_absolute_difference_as_percent_of_the_mean_size": 21.0, "mean_absolute_difference_in_changes_between_members_as_percent_of_their_mean_size": 31.7}}}, {"quantity": "activation energy of that mover's dilute flux in the easiest direction less the perfect crystal's, in eV (with the segregation energy counted)", "methods_and_checks": ["r²SCAN forms and saddles in the DFT code, from a learned potential's search, with the other methods as single points on those structures, scaled to their own lattices. They're at 0 K, with one defect in a small periodic cell. Each migration barrier counts from the lowest state in its own cell, so a boundary that binds the mover can have a higher one than the crystal and still carry more. A migration barrier leaves out the cost of forming the defect. Antisites weren't sought beside a guest, while one of the host's own defects stands for any small group that was found with that atom less or more. Too few measurements could be compared to pass or fail our migration barriers in conducting compounds. The mean error of r²SCAN was 1.56 eV for 3 loosely measured activation energies of guests in films of TiN (205% of their size, with all of ours too high). Such measurements disagree widely, and a film may have open gaps between its grains. "], "members": [{"member": "Σ11 (113)[1-10] symmetric tilt boundary", "note": "For Zn in place of Si, with one Si vacancy, in the perfect crystal: the final single point at its highest point in any direction is magnetic, which lowers it by 0.06 eV in r²SCAN, and it wasn't relaxed in that state. At the boundary a lone Si vacancy's lowest form has antisites in r²SCAN. Those weren't sought systematically beside the guest, so the pair may be only metastable, and its values don't compare with that vacancy's.", "r²SCAN": -1.75, "PBEsol": -1.84, "RPBE": -1.56}, {"member": "Σ5 (310)[001] symmetric tilt boundary", "note": "For Zn in place of Si, with one Si vacancy, in the perfect crystal: the final single point at its highest point in any direction is magnetic, which lowers it by 0.06 eV in r²SCAN, and it wasn't relaxed in that state. At the boundary a lone Si vacancy's lowest form has antisites in r²SCAN. Those weren't sought systematically beside the guest, so the pair may be only metastable, and its values don't compare with that vacancy's.", "r²SCAN": -1.78, "PBEsol": -1.71, "RPBE": -1.48}], "agreement": {"margin": 0.05, "all methods": {"on_each_member's_sign": {"agree": 2, "disagree": 0}, "on_each_pair's_order": {"agree": 0, "disagree": 0, "too_close_to_tell": 1}}, "PBEsol against r²SCAN": {"on_each_member's_sign": {"agree": 2, "disagree": 0}, "on_each_pair's_order": {"agree": 0, "disagree": 0, "too_close_to_tell": 1}, "mean_difference": -0.01, "mean_absolute_difference_as_percent_of_the_mean_size": 4.5, "mean_absolute_difference_in_changes_between_members_as_percent_of_their_mean_size": null}, "RPBE against r²SCAN": {"on_each_member's_sign": {"agree": 2, "disagree": 0}, "on_each_pair's_order": {"agree": 0, "disagree": 0, "too_close_to_tell": 1}, "mean_difference": 0.245, "mean_absolute_difference_as_percent_of_the_mean_size": 13.9, "mean_absolute_difference_in_changes_between_members_as_percent_of_their_mean_size": null}}}]}